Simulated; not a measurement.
{"formula": "YNiZn", "space_group": "P-62m", "property": "Bader charges", "method": {"name": "r²SCAN, with Bader's analysis of the density", "program": "our DFT code", "known_error": "In our tests on over 100 crystals, our DFT code's and VASP's mean charges of an element differed by 0.01 e in the median, and by about 0.3 e at most, in perchlorates, where our DFT code's match a calculation with all the electrons."}, "notes": ["Sites are numbered by element in the order of the structure's list, and are given only where an element's atoms differ by 0.05 e or more.", "A Bader charge is not an oxidation state: in a salt it's usually smaller, and in an alloy it also counts how the atoms share the space.", "Our own script averages the atoms' charges, and gives any maximum of the density on a bond between two like atoms of a non-metal or metalloid to those atoms.", "Electrons between the atoms, as in an electride, count as an atom's unless the density has a maximum there."], "caution": "The crystal's structure or ground state is in some doubt; see the notes after the results.", "values": {"mean_charges_e": {"Y": 1.57, "Ni": -1.17, "Zn": -0.4}, "charges_of_unlike_sites_e": {"Ni1": -0.86, "Ni2": -1.32}, "mean_basin_volumes_Å3": {"Y": 15.5, "Ni": 19.5, "Zn": 17.9}}, "structure": {"cell": {"a": 6.995, "c": 3.742}, "sites": [["Y", "3f", 0.4101, 0, 0], ["Ni", "1a", 0, 0, 0], ["Ni", "2d", "1/3", "2/3", 0.5], ["Zn", "3g", 0.7603, 0, 0.5]], "relaxed_in": "r²SCAN", "starting_structure": "a guess, made by putting other elements into another crystal's structure, and relaxing or resizing it with learned potentials"}, "ground_state": {"method": "r²SCAN", "program": "our DFT code", "energy_above_hull_meV_per_atom": 12, "magnetic_order": "none"}, "notes_on_the_results": {"notes": ["The remaining notes are on the crystal's structure and ground state.", "The crystal lies 12 meV per atom above another structure of this formula, one built by analogy with a form of YPdZn, in space group Pnma."]}, "run_times": {"this_property": ["Our DFT code, r²SCAN single point with Bader charges (9 atoms, 637 k-points): 59 s on 4 vCPUs (Intel Xeon)."]}}